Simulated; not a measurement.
{"material": "amorphous Si₇₃La₂₇ oxynitride with 38% N", "family": "silicate, aluminate and oxynitride glasses", "design": {"Al": 0, "Mg": 0, "Sr": 0, "La": 27, "Y": 0, "Sc": 0, "Ta": 0, "Ti": 0, "nitrogen": 38}, "nominal_atomic_percent": {"Si": 28.43, "La": 10.52, "O": 37.85, "N": 23.2}, "method": "One small cell of this glass, which a learned potential quenched from the melt. r²SCAN in the DFT code relaxed the atoms without spin, in a cell whose volume the potential had set, and HSE06 was run on the result. A gap lies between a cell's highest filled and lowest empty levels at Γ, so tail and defect states count. The formation energy is from the elements' crystals and O₂ and N₂ molecules, with no correction. The quench is many orders of magnitude faster than any real melt's, and the glass has no hydrogen or pores, so a deposited film may be denser or lighter. This composition may crystallise, unmix or lose nitrogen when it is really melted.", "check_against_measurements": "None of these values has been checked against measurements.", "atoms_in_the_cell": {"La": 8, "N": 18, "O": 29, "Si": 22}, "shows_crystalline_order": false, "formation_energy_ev_per_atom": -2.381, "r2scan_gap_ev": 3.74, "hse06_gap_ev": 4.917, "relaxation": {"converged": true, "steps": 8, "energy_change_ev": -0.128, "largest_force_left_ev_per_angstrom": 0.027}, "structure_from_the_learned_potential": {"cubic_cell_side_angstrom": 10.147, "positions_angstrom": {"La": [[5.917, 5.825, 5.374], [5.07, 6.3, 1.375], [9.564, 1.458, 0.496], [0.052, 1.371, 6.788], [2.346, 8.45, 6.503], [7.633, 4.885, 8.518], [0.623, 8.234, 3.08], [0.257, 3.91, 4.044]], "N": [[3.241, 2.357, 3.176], [8.046, 2.236, 2.324], [5.681, 7.871, 3.523], [7.028, 9.928, 8.264], [3.553, 4.052, 8.08], [7.242, 8.435, 5.744], [8.498, 7.617, 8.139], [1.026, 3.202, 1.663], [3.848, 2.382, 5.873], [4.007, 5.21, 3.49], [8.94, 9.057, 0.038], [2.904, 7.945, 3.966], [5.309, 4.749, 9.699], [3.622, 6.953, 9.074], [4.717, 8.861, 7.168], [6.336, 1.126, 6.42], [1.987, 8.14, 0.974], [5.846, 3.081, 4.245]], "O": [[3.564, 2.77, 0.494], [3.359, 6.275, 5.927], [9.999, 8.035, 5.727], [6.282, 3.727, 6.746], [0.931, 7.279, 8.782], [2.087, 0.748, 1.138], [8.208, 2.235, 8.395], [4.147, 9.389, 1.963], [3.761, 9.566, 9.586], [0.486, 9.62, 8.03], [1.891, 0.557, 5.151], [5.615, 3.761, 2.002], [9.846, 5.637, 1.946], [5.572, 2.097, 8.998], [5.646, 6.171, 7.567], [1.377, 3.508, 6.04], [7.36, 6.127, 1.011], [9.869, 0.295, 2.619], [9.17, 1.807, 4.726], [4.345, 0.086, 4.401], [1.912, 1.935, 7.932], [7.759, 4.792, 3.301], [1.346, 5.893, 4.069], [8.244, 5.909, 6.151], [7.53, 9.99, 3.587], [8.306, 7.394, 3.269], [9.554, 4.154, 9.882], [6.036, 8.047, 9.68], [1.786, 5.476, 0.333]], "Si": [[4.486, 3.283, 9.401], [2.919, 6.236, 4.348], [6.943, 3.329, 2.92], [7.161, 8.483, 4.003], [8.607, 7.492, 6.398], [0.497, 4.59, 0.824], [8.631, 1.032, 3.388], [7.551, 8.662, 9.236], [5.589, 2.544, 5.859], [2.077, 6.982, 9.912], [2.663, 3.037, 6.996], [2.476, 2.305, 1.606], [9.889, 8.435, 8.869], [8.28, 6.023, 2.294], [4.474, 3.598, 3.277], [4.277, 8.841, 3.513], [3.251, 1.309, 4.644], [4.43, 5.512, 8.421], [6.218, 9.546, 6.738], [4.629, 8.414, 8.791], [2.956, 9.511, 0.858], [6.8, 1.461, 8.085]]}}, "structure_relaxed_by_dft": {"cubic_cell_side_angstrom": 10.147, "positions_angstrom": {"La": [[5.906, 5.82, 5.382], [5.061, 6.254, 1.373], [9.572, 1.393, 0.443], [0.034, 1.354, 6.781], [2.374, 8.476, 6.478], [7.636, 4.895, 8.52], [0.62, 8.244, 3.05], [0.366, 3.865, 4.018]], "N": [[3.222, 2.353, 3.175], [8.012, 2.209, 2.281], [5.69, 7.892, 3.483], [7.04, 9.912, 8.287], [3.546, 4.039, 8.072], [7.231, 8.41, 5.747], [8.5, 7.629, 8.166], [1.037, 3.205, 1.615], [3.861, 2.358, 5.869], [3.983, 5.206, 3.506], [8.906, 9.017, 0.101], [2.911, 7.955, 3.936], [5.322, 4.746, 9.668], [3.611, 6.947, 9.066], [4.731, 8.863, 7.18], [6.367, 1.122, 6.434], [1.991, 8.169, 0.964], [5.844, 3.045, 4.236]], "O": [[3.566, 2.795, 0.477], [3.33, 6.303, 5.909], [10.006, 8.067, 5.792], [6.26, 3.728, 6.741], [0.914, 7.294, 8.791], [2.094, 0.762, 1.103], [8.187, 2.228, 8.461], [4.137, 9.462, 1.973], [3.767, 9.564, 9.574], [0.424, 9.707, 8.193], [1.876, 0.55, 5.115], [5.586, 3.78, 2.013], [9.833, 5.617, 1.95], [5.537, 2.07, 8.976], [5.624, 6.176, 7.556], [1.412, 3.499, 6.003], [7.363, 6.128, 1.044], [9.91, 0.344, 2.604], [9.178, 1.851, 4.689], [4.346, 0.077, 4.425], [1.916, 1.906, 7.887], [7.733, 4.764, 3.295], [1.328, 5.931, 4.051], [8.253, 5.91, 6.187], [7.611, 9.969, 3.619], [8.317, 7.348, 3.316], [9.57, 4.211, 9.836], [6.02, 8.033, 9.704], [1.789, 5.512, 0.363]], "Si": [[4.5, 3.278, 9.382], [2.897, 6.257, 4.334], [6.924, 3.308, 2.902], [7.17, 8.473, 4.0], [8.609, 7.494, 6.427], [0.499, 4.601, 0.798], [8.654, 1.053, 3.365], [7.539, 8.639, 9.269], [5.605, 2.526, 5.861], [2.071, 7.003, 9.906], [2.672, 3.02, 6.982], [2.486, 2.309, 1.58], [9.867, 8.44, 8.925], [8.274, 5.997, 2.321], [4.463, 3.599, 3.303], [4.288, 8.86, 3.496], [3.246, 1.295, 4.642], [4.415, 5.507, 8.402], [6.237, 9.542, 6.754], [4.631, 8.403, 8.794], [2.977, 9.529, 0.843], [6.798, 1.441, 8.109]]}}, "run_times": ["a learned potential's quench at 7 K/ps in LAMMPS, 4 melts to a run, 4 runs (398 to 403 atoms): 3,408 to 3,548 s each on 4 vCPUs (Intel Xeon).", "a learned potential's quench of 6 small cells in LAMMPS (82 atoms): 310 s on 4 vCPUs (AMD EPYC).", "r²SCAN relaxation, 6 runs (77 to 82 atoms): 46 to 89 s each on 16 vCPUs (AMD EPYC).", "r²SCAN single point, 6 runs (77 to 82 atoms): 6 to 20 s each on 16 vCPUs (AMD EPYC).", "HSE06 single point, 6 runs (77 to 82 atoms): 14 to 23 s each on 16 vCPUs (AMD EPYC, Intel Xeon)."]}